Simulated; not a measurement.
{"formula": "SrSi(AsO4)2", "space_group": "C2/m", "property": "orbital make-up of the electronic states", "method": {"name": "r²SCAN, with Löwdin's projections of the states", "program": "our DFT code", "known_error": "In our tests on 61 crystals, our DFT code and VASP agreed within 0.05 eV on a centre and 1 point on a share nine times in ten, but another choice of orbitals often changes a share by 10 to 60% of itself, and typically moves a centre by 0.1 eV, or by 0.3 for an early metal's d and 0.7 for a metal's p."}, "notes": ["Our DFT code projects the states on free atoms' orbitals, made orthogonal by Löwdin's method, and our own script averages over energy, so counts and shares are approximate.", "A shell's centre is the mean energy of the middle 80% of its filled states, over all its element's atoms, and its marks are the means around their 10% and 90% points. Its count includes its share of the bonds, so a formally empty shell has one too.", "What a shell has below the lowest energy that is counted, as in the 2s bands of N, O and F, is left out, so its count can be short.", "Energies are from the valence-band top, and states are counted down to −12 eV, or −17 for As 4s. A shell may have gaps between its marks, so its centre is a mean and needn't be a level. Weight in a distant band can pull a mark far out, and the centre too.", "The shares of the highest filled and the lowest empty state are means over any states that are degenerate with them. Those within 0.3 eV can differ, since a flatter band nearby can outweigh that state.", "The empty d shell of Sr is projected on for the shares, and not for the counts.", "The d shell of Sr is wide enough to take in part of the neighbours' states, so its weight in the filled states can be too high.", "The remaining notes are on the crystal's structure and ground state.", "The gap in r²SCAN is typically 20 to 30% too narrow, by our tests."], "caution": "Some of these results are doubtful; see the notes after them.", "values": {"filled_shells": {"Si 3p": {"electrons_per_atom": 0.9, "centre_eV": -6.3, "lower_mark_eV": -9.3, "upper_mark_eV": -3.2}, "As 4s": {"electrons_per_atom": 0.5, "centre_eV": -9.05, "lower_mark_eV": -10.5, "upper_mark_eV": -5.5}, "As 4p": {"electrons_per_atom": 1.2, "centre_eV": -5.08, "lower_mark_eV": -7.5, "upper_mark_eV": -2.4}, "O 2p": {"electrons_per_atom": 5.0, "centre_eV": -2.69, "lower_mark_eV": -6.9, "upper_mark_eV": -0.7}}, "shares_within_0.3_eV_of_the_valence_band_top_percent": {"O 2p": 98, "the rest": 1}, "shares_within_0.3_eV_of_the_conduction_band_bottom_percent": {"As 4s": 24, "O 2p": 21, "the rest": 54}, "shares_of_the_highest_filled_state_percent": {"O 2p": 99, "the rest": 1}, "shares_of_the_lowest_empty_state_percent": {"As 4s": 23, "O 2p": 19, "the rest": 58}}, "structure": {"cell": {"a": 7.902, "b": 5.207, "c": 7.33, "beta": 93.94}, "sites": [["Sr", "2a", 0, 0, 0], ["Si", "2c", 0, 0, 0.5], ["As", "4i", 0.3672, 0, 0.6992], ["O", "4i", 0.2198, 0, 0.5239], ["O", "4i", 0.3104, 0, 0.9123], ["O", "8j", 0.0066, 0.2365, 0.3214]], "relaxed_in": "r²SCAN", "starting_structure": "a guess, made by putting other elements into a structure that a learned potential had relaxed, and scaling its cell"}, "ground_state": {"method": "r²SCAN", "program": "our DFT code", "energy_above_hull_meV_per_atom": 71, "magnetic_order": "none"}, "notes_on_the_results": {"notes": ["The rest of the states lies in shells that aren't named, such as most elements' outer s, or in no orbital, as between the atoms. At the conduction-band bottom it is so large that the named shells are a poor description. Most metals' empty p shells aren't projected on, so their neighbours' counts and shares take in part of that weight."]}, "run_times": {"this_property": ["Our DFT code, r²SCAN single point with density of states, 2 runs (12 atoms, 144 k-points, 1,352-point k-mesh for the density of states): 20 to 22 s each on 16 vCPUs (AMD EPYC).", "Of these, the runs added for the analysis of the shells (methods run: r²SCAN) used 5.9 vCPU-minutes.", "Of these, the runs added for the analysis of the band edges (methods run: r²SCAN) used 5.3 vCPU-minutes.", "A calculation may also rest on runs that weren't added for it."]}}